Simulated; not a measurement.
{"film": "amorphous In–Ga–Zn oxide (In:Ga:Zn = 1:1:2)", "defect": "one added O", "series": "Added O atoms in amorphous In–Ga–Zn oxide (In:Ga:Zn = 1:1:2), from site to site", "method": "Plane-wave PAW DFT in our DFT code, at the one k-point (¼, ¼, ¼) and at the film's own fixed lattice. r²SCAN found the structures, with the middle of a smooth cutoff at 330 eV in the searches and then at 540 eV. HSE06, DD-PBE0 and HISS are single points at those structures, at 510 eV. DD-PBE0 has 1/ε∞ = 0.28 of exact exchange, by the film's calculated ε∞, and HISS is a double range-separated hybrid. An even number of electrons was relaxed without spin, and then tested for a lower magnetic state in r²SCAN, but in the hybrids only at a peroxide's saddles with a narrow gap. \"HSE06, relaxed\" is no single point, but has each structure converged again in HSE06. At each charge DFT relaxed starting structures about the site. Where a first round of those gave a form of the wanted sort, with an even number of electrons, a learned potential proposed more. The lowest form of that sort was taken, which needn't be the lowest in the cell. Where hops were searched, it then settled, step by step, into any lower minimum that it reaches with its charge kept, either over less than 0.2 eV or, if that minimum is no hop away, by a way no higher than its lowest hop. The film wasn't annealed about it. At −2 the added O is an oxide ion like the rest, and is taken to be the one that is left over when all O are matched to the perfect film's sites by the least movement. At 0 two O are bonded, as a peroxide. The first starts lay within about 3.5 Å of the chosen O, and were followed wherever they relaxed to. The charge −1, which has one hole within 4.2 Å of the added O, was searched from their forms. A single hole counts as trapped if two atoms have at least 0.45 of its spin in r²SCAN, by Hirshfeld's moments. r²SCAN tends to spread a hole, and to distort the film too little about it. It may find none where a hybrid would, and the hybrids' single points may bind one too weakly. That, or a missed form, would make the correlation energy U too low. So a hole was also relaxed in HSE06 directly, with the metals pushed back from one O near the defect, and the spin set there. It began from r²SCAN's lowest minimum, or from the form with no hole, and r²SCAN's starts may include its result. In \"HSE06, relaxed\", levels and comparisons between sites take the lower of the two forms, unless that hole went over 4.2 Å away. Where it's over 0.1 eV the lower, those comparisons leave out the other methods' values that involve this charge, as a film's means always do. They leave out those values in every method where HSE06's hole didn't stay at the defect, and r²SCAN's lies over 0.2 eV above one that spread or went elsewhere. A hop moves the defect by over 1.5 Å, or changes which anions are bonded to each other. It keeps its charge all the way, and in r²SCAN has a barrier back of at least 0.15 eV. Ways on which the charge leaves for a band weren't aimed at, and don't count. An oxide ion often moves by pushing on the next, so any O within 3 Å of it may make that move. But where the spare's own place moves no more than 1.5 Å, it's called a rearrangement, and isn't ranked among the ion's hops. A peroxide's paths were searched without spin, so a lower one on which its two holes part would be missed. A hop's barrier is r²SCAN's highest saddle over the start, with no zero-point energy or correction for images. Where it has several, those within 0.1 eV of that one were tested too, and some lower ones, as where its prefactor is large. So was every saddle at which a peroxide's bond is over 1.6 Å long, or shared with a third O, as the hybrids raise those. Its rate adds the waiting time over any of them that lengthens the wait by a quarter or more in some method. An untested one may still be the slowest. A rate is along that one way, and counts no time in any minimum but the start. A hop's end may fall further. A single hop may be undone, so these aren't the activation energies of diffusion. Climbing-image nudged elastic bands (NEBs) ran towards the likeliest neighbouring minima. A saddle was sought at each hump, and any that converged was relaxed down both sides, until saddles, or NEBs with no hump, joined the two ends, or a few rounds had run. The lowest hops found are given, with each sort of end in turn. Rates are from harmonic transition-state theory with quantum modes and no thermal expansion, times Skodje and Truhlar's tunnelling factor for a parabolic barrier. A prefactor is one saddle's rate divided by exp(−barrier/kT), so it includes the zero-point energy, which the barrier leaves out. Every method's rate has r²SCAN's prefactor, in which any other mode within 15 cm⁻¹ of zero counts as 15. The modes are the whole cell's, at the lower cutoff. Structures and charges are r²SCAN's. A way that was still unjoined after a few rounds of NEBs was dropped, unless those put it under every joined hop, in which case more were run. In, Ga and Zn count as bonded to O, F or N within 2.65, 2.35 and 2.5 Å, and to Cl within 0.35 more. Two anions are bonded within 2.1 Å, or 2.3 with Cl. A metal's count of O leaves out an added O₂. Its bond to O is broken or made if it passes that length by 0.15 Å on both sides.", "film's_making": "The film is modelled by 8 cubic, periodic and stoichiometric cells of 162 atoms, with no surface and no hydrogen of their own. A learned potential cooled each from a melt, at 30 K/ps from 1,900 to 700 K, at no pressure. Most compositions were cooled more slowly, but those like this one then tend to crystallise. r²SCAN relaxed the cells to zero pressure, though a cube keeps a shear stress of about 1 GPa, and aged them: it put a vacancy (neutral, and +2) or a proton at each O, or a hydride beside each metal atom, relaxed, undid that and relaxed again, and kept any form that was over 0.04 eV lower with no O–O or metal–metal bond. A wider search can still find lower ones. A sputtered or ALD film isn't made so, and its structure may differ.", "known_errors": "At 14 sites of seven such defects in two compositions, r²SCAN's search was repeated with about twice the starts and paths. Two, of F and Cl in an O's place, found lower starts and hadn't ended. Of the others' 14 lowest barriers, eight stayed within 0.05 eV, and six fell, by 3 to 23%, so a lower hop is often missed. Converged again in cells four times as large, in r²SCAN at the lower cutoff, 13 barriers moved by 0.06 eV (root mean square; 4% of their mean), and one of them by about 20%. Another, which moves 26 atoms, didn't converge there. At the same structures, 94 r²SCAN barriers, none of them O₂'s, differed in VASP by 0.05 eV (root mean square; 4% of their mean), and the oxide ion's by 9%. Against the RPA at the same structures, 131 barriers of F, Cl, N₂ and the oxide ion differed by 8% in r²SCAN, 4% in HSE06, 5% in DD-PBE0 and 14% in HISS (root mean squares, over their mean of 1.3 eV). But 31 of a peroxide were on average 5% under the RPA's in r²SCAN, and 28% over it in HSE06, 33% in DD-PBE0 and 55% in HISS. These defects' prefactors weren't tested, and nor was the harmonic approximation.", "lab_check": "We know of no measured barrier or rate that is surely this defect's, so these values are unchecked.", "cell": {"atoms": "In18 Ga18 Zn36 O90", "side_Å": 12.73, "film's_density_g/cm³": 5.67}, "site": "cell 4, site 107, an O that was chosen at random, apart from its cell's others", "charges": [{"charge": "−2", "start": {"it_is": "an oxide ion", "its_anions": [{"atom": "O", "its_metals_(and_how_many_O_each_has)": "Ga at 1.82 Å (4 O), Zn at 1.99 Å (5 O), In at 2.13 Å (5 O)", "Bader_charge_e": -1.33}]}, "other_charges'_lowest_forms,_with_electrons_at_the_conduction_edge": {"0": {"away_Å": 5.5, "over_this_start,_with_that_move_but_no_barrier_eV": {"r²SCAN": 1.51, "HSE06": 1.88, "DD-PBE0": 2.73, "HISS": 2.63, "HSE06, relaxed": 1.93}}, "−1": {"away_Å": 0.1, "over_this_start,_with_that_move_but_no_barrier_eV": {"HSE06, relaxed": 1.56}}}, "search": "22 relaxations at neighbouring places, 23 NEBs and 26 saddles, some of which may be the same", "hops": [{"hop": "the spare oxide ion moves on", "the_spare's_place_moves,_whichever_O_takes_it,_by_Å": 1.95, "saddles_on_the_way": 1, "film's_change": {"furthest_move": "O by 1.95 Å", "move_over_0.5_Å": "4 O, 1 Zn, 1 In and 1 Ga", "bonds_broken": "3 In–O and 1 Zn–O", "bonds_made": "2 In–O and 1 Ga–O"}, "saddle": {"its_unstable_mode_moves_most": "O", "moving_O's_metals": "In at 2.01 Å (6 O), In at 2.02 Å (5 O)", "atoms_within_3.5_Å_of_the_moving_O_xyz": "O 0.00 0.00 0.00; In -1.83 0.84 -0.03; In 0.61 -1.79 -0.70; O 1.95 1.62 -0.21; In 1.01 1.28 -2.14; Ga 0.86 2.32 1.14; Zn 2.49 0.16 1.10; O -1.09 1.49 -2.15; O 1.44 -0.74 -2.50; O 2.59 -1.50 0.05; O -0.87 2.75 0.81; O 1.25 1.10 2.58; O -0.99 -3.01 -0.17; O -2.82 -0.58 -1.51; O -2.85 0.09 1.60; O -0.56 -1.63 2.87", "imaginary_wavenumber_cm⁻¹": 68}, "end": {"it_is": "an oxide ion", "its_anions": [{"atom": "O", "its_metals_(and_how_many_O_each_has)": "Zn at 1.93 Å (4 O), Ga at 1.97 Å (5 O), In at 2.13 Å (6 O)", "Bader_charge_e": -1.31}]}, "end_over_the_start_eV": {"r²SCAN": 1.11, "HSE06": 1.14, "DD-PBE0": 1.14, "HISS": 1.1, "HSE06, relaxed": 1.14}, "barrier_eV": {"r²SCAN": 1.27, "HSE06": 1.31, "DD-PBE0": 1.31, "HISS": 1.3, "HSE06, relaxed": 1.31}, "barrier's_range_across_methods": {"eV": 0.05, "percent_of_their_mean": 4}, "zero-point_change_eV": 0.01, "rates": {"100 °C": {"prefactor_THz": 13.0, "log10_of_the_rate_per_second": {"r²SCAN": -4.0, "HSE06": -4.6, "DD-PBE0": -4.6, "HISS": -4.4, "HSE06, relaxed": -4.6}, "range_in_decades": 0.6}, "250 °C": {"prefactor_THz": 15.0, "log10_of_the_rate_per_second": {"r²SCAN": 1.0, "HSE06": 0.6, "DD-PBE0": 0.5, "HISS": 0.6, "HSE06, relaxed": 0.6}, "range_in_decades": 0.5}, "400 °C": {"prefactor_THz": 16.0, "log10_of_the_rate_per_second": {"r²SCAN": 3.7, "HSE06": 3.4, "DD-PBE0": 3.4, "HISS": 3.5, "HSE06, relaxed": 3.4}, "range_in_decades": 0.4}}}, {"hop": "the spare oxide ion moves on", "the_spare's_place_moves,_whichever_O_takes_it,_by_Å": 2.34, "saddles_on_the_way": 2, "film's_change": {"furthest_move": "O by 2.34 Å", "move_over_0.5_Å": "4 O, 1 In, 2 Ga and 3 Zn", "bonds_broken": "2 In–O, 2 Ga–O and 3 Zn–O", "bonds_made": "1 In–O, 2 Ga–O and 5 Zn–O"}, "saddle": {"its_unstable_mode_moves_most": "O", "moving_O's_metals": "Zn at 1.91 Å (5 O), In at 2.06 Å (5 O), Zn at 2.44 Å (5 O)", "atoms_within_3.5_Å_of_the_moving_O_xyz": "O 0.00 0.00 0.00; Zn -0.79 -0.06 -1.74; In -0.36 0.44 1.98; Zn 0.11 2.43 -0.22; O 1.03 1.91 1.42; O 1.14 0.29 -2.65; O -1.17 -2.01 -1.79; Zn 1.41 -1.91 1.74; O -2.38 0.12 1.78; O -1.23 2.07 -1.81; Ga 0.33 -2.82 -1.16; Zn 2.23 1.73 -1.72; O 0.68 -3.20 0.59; Ga 2.72 1.21 1.60; O 2.84 -0.62 1.87; O 0.16 -1.22 3.26", "imaginary_wavenumber_cm⁻¹": 134}, "end": {"it_is": "an oxide ion", "its_anions": [{"atom": "O", "its_metals_(and_how_many_O_each_has)": "Ga at 1.85 Å (4 O), Zn at 1.96 Å (5 O), Zn at 2.11 Å (5 O), In at 2.31 Å (5 O)", "Bader_charge_e": -1.3}]}, "end_over_the_start_eV": {"r²SCAN": 0.53, "HSE06": 0.4, "DD-PBE0": 0.35, "HISS": 0.09, "HSE06, relaxed": 0.4}, "barrier_eV": {"r²SCAN": 1.42, "HSE06": 1.45, "DD-PBE0": 1.43, "HISS": 1.33, "HSE06, relaxed": 1.45}, "barrier's_range_across_methods": {"eV": 0.12, "percent_of_their_mean": 9}, "zero-point_change_eV": 0.03, "rates": {"100 °C": {"prefactor_THz": 2.3, "log10_of_the_rate_per_second": {"HSE06": -7.2, "DD-PBE0": -7.0, "HISS": -5.6, "HSE06, relaxed": -7.2}, "range_in_decades": 1.7}, "250 °C": {"prefactor_THz": 3.0, "log10_of_the_rate_per_second": {"HSE06": -1.5, "DD-PBE0": -1.3, "HISS": -0.3, "HSE06, relaxed": -1.5}, "range_in_decades": 1.2}, "400 °C": {"prefactor_THz": 3.4, "log10_of_the_rate_per_second": {"HSE06": 1.7, "DD-PBE0": 1.8, "HISS": 2.6, "HSE06, relaxed": 1.7}, "range_in_decades": 0.9}}, "notes": ["At the saddle, in r²SCAN, the highest filled level lies over the conduction edge or within 0.3 eV of it, so in a larger cell the band may take its electrons."]}], "barriers_of_the_other_hops_that_were_found,_in_r²SCAN_at_the_lower_cutoff_eV": [1.47, 1.74, 1.84]}, {"charge": "0", "start": {"it_is": "a peroxide ion", "bonds": ["O–O at 1.477 Å"], "its_anions": [{"atom": "O", "its_metals_(and_how_many_O_each_has)": "Zn at 2.02 Å (4 O), Zn at 2.04 Å (5 O), In at 2.23 Å (5 O)", "Bader_charge_e": -0.73}, {"atom": "O", "its_metals_(and_how_many_O_each_has)": "Zn at 2.00 Å (5 O), In at 2.26 Å (6 O)", "Bader_charge_e": -0.64}]}, "other_charges'_lowest_forms,_with_electrons_at_the_conduction_edge": {"−1": {"away_Å": 5.5, "over_this_start,_with_that_move_but_no_barrier_eV": {"HSE06, relaxed": -0.37}}, "−2": {"away_Å": 5.5, "over_this_start,_with_that_move_but_no_barrier_eV": {"r²SCAN": -1.51, "HSE06": -1.88, "DD-PBE0": -2.73, "HISS": -2.63, "HSE06, relaxed": -1.93}}}, "search": "36 relaxations at neighbouring places, 13 NEBs and 15 saddles, some of which may be the same", "hops": [{"hop": "the O–O bond passes to another pair of O", "saddles_on_the_way": 2, "film's_change": {"furthest_move": "O by 1.53 Å", "move_over_0.5_Å": "2 O, 2 In and 2 Zn", "bonds_broken": "3 In–O and 3 Zn–O", "bonds_made": "2 In–O and 3 Zn–O"}, "saddle": {"its_unstable_mode_moves_most": "O", "bonds": ["O–O at 1.974 Å", "O–O at 2.003 Å"], "its_anions": [{"atom": "O", "its_metals_(and_how_many_O_each_has)": "Zn at 1.97 Å (4 O), In at 2.13 Å (5 O), Zn at 2.41 Å (5 O)", "Bader_charge_e": -0.99}, {"atom": "O", "its_metals_(and_how_many_O_each_has)": "Zn at 1.99 Å (5 O), Zn at 2.15 Å (5 O), In at 2.24 Å (5 O)", "Bader_charge_e": -0.72}, {"atom": "O", "its_metals_(and_how_many_O_each_has)": "Zn at 2.03 Å (5 O), Zn at 2.12 Å (5 O), In at 2.14 Å (5 O)", "Bader_charge_e": -1.0}], "moving_O's_metals": "Zn at 1.99 Å (5 O), Zn at 2.15 Å (5 O), In at 2.24 Å (5 O)", "atoms_within_3.5_Å_of_the_moving_O_xyz": "O 0.00 0.00 0.00; O -1.61 -1.14 -0.07; Zn 0.28 0.07 1.97; O 1.17 1.48 0.67; Zn 1.84 -1.10 -0.11; In -0.88 0.98 -1.81; O 0.82 -2.70 -0.78; O -1.57 0.58 2.57; O -1.39 2.63 -0.74; In -2.97 0.10 1.00; O -1.05 -0.75 -2.92; O 0.49 -1.80 2.61; Zn -1.10 -3.04 -0.14; O 3.07 0.39 -1.15; O 0.76 1.69 -2.77; In 0.26 3.37 0.24", "imaginary_wavenumber_cm⁻¹": 303}, "end": {"it_is": "a peroxide ion", "bonds": ["O–O at 1.496 Å"], "its_anions": [{"atom": "O", "its_metals_(and_how_many_O_each_has)": "Zn at 1.98 Å (4 O), In at 2.17 Å (5 O)", "Bader_charge_e": -0.72}, {"atom": "O", "its_metals_(and_how_many_O_each_has)": "Zn at 2.06 Å (5 O), In at 2.23 Å (5 O)", "Bader_charge_e": -0.7}]}, "end_over_the_start_eV": {"r²SCAN": 0.79, "HSE06": 0.8, "DD-PBE0": 0.79, "HISS": 0.75, "HSE06, relaxed": 0.8}, "barrier_eV": {"r²SCAN": 1.43, "HSE06": 1.91, "DD-PBE0": 2.0, "HISS": 2.31, "HSE06, relaxed": 1.9}, "barrier's_range_across_methods": {"eV": 0.88, "percent_of_their_mean": 46}, "zero-point_change_eV": -0.06, "rates": {"100 °C": {"prefactor_THz": 890.0, "log10_of_the_rate_per_second": {"r²SCAN": -4.3, "HSE06": -10.8, "DD-PBE0": -12.0, "HISS": -16.2, "HSE06, relaxed": -10.7}, "range_in_decades": 11.9}, "250 °C": {"prefactor_THz": 720.0, "log10_of_the_rate_per_second": {"r²SCAN": 1.1, "HSE06": -3.5, "DD-PBE0": -4.4, "HISS": -7.4, "HSE06, relaxed": -3.5}, "range_in_decades": 8.5}, "400 °C": {"prefactor_THz": 660.0, "log10_of_the_rate_per_second": {"r²SCAN": 4.1, "HSE06": 0.5, "DD-PBE0": -0.1, "HISS": -2.5, "HSE06, relaxed": 0.6}, "range_in_decades": 6.6}}}], "barriers_of_the_other_hops_that_were_found,_in_r²SCAN_at_the_lower_cutoff_eV": [1.43, 1.45, 1.48, 1.62, 1.95, 1.96, 2.22, 3.1], "notes": ["In r²SCAN, HSE06, DD-PBE0, HISS and relaxed HSE06, another charge's lowest form lies under the top of every hop that was found, so it may sooner change its charge in a film that has free electrons. Doing so in place may take more."]}], "note_on_the_runs": "A run of rough relaxations has up to four, with the time of all and the steps of the longest.", "run_times": ["rough r²SCAN relaxations of a search, in our DFT code, 15 runs (163 atoms): 299 to 1,264 s each on 4 vCPUs (AMD EPYC, Intel Xeon).", "rough r²SCAN bands, with their saddles and descents, in our DFT code, 36 runs (163 atoms): 446 to 6,206 s each on 4 vCPUs (AMD EPYC, Intel Xeon).", "r²SCAN saddle search and single point, in our DFT code, 3 runs (163 atoms): 238 to 605 s each on 8 vCPUs (AMD EPYC, Intel Xeon).", "single points in HSE06, DD-PBE0, HISS, with the search for lower states, in our DFT code, 5 runs (163 atoms): 717 to 1,417 s each on 16 vCPUs (AMD EPYC, Intel Xeon).", "HSE06 saddle search and single point, in our DFT code, 3 runs (163 atoms): 670 to 1,452 s each on 16 vCPUs (AMD EPYC, Intel Xeon).", "r²SCAN relaxation and single point, in our DFT code, 3 runs (163 atoms): 329 to 406 s each on 8 vCPUs (Intel Xeon).", "single points in HSE06, DD-PBE0, HISS, with the search for lower states, in our DFT code (163 atoms): 40 s on one H100.", "HSE06 relaxation and single point, in our DFT code, 3 runs (163 atoms): 548 to 702 s each on 16 vCPUs (AMD EPYC, Intel Xeon).", "the whole cell's rough r²SCAN force constants, by finite differences, in our DFT code, 5 runs (163 atoms): 165 to 181 s each on one H100."]}